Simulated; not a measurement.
{"material": "Pca2₁ PtGeSe(010) on F-43m InAs(100)", "family": "junctions of semiconductors and insulators", "design": {"substrate": "InAs", "film": "PtGeSe", "fit": 1}, "method": "One abrupt interface between two stoichiometric slabs in vacuum, at 0 K, with the film strained to the substrate. Each crystal was relaxed beforehand in r²SCAN+rVV10 in VASP. The learned potential PET-MAD ranked its faces and endings, and with D3 chose the arrangement, and but for a ferromagnet set the film's thinning and inner displacements and each slab's far face, which DFT holds as they are. r²SCAN+rVV10 in our DFT code (PAW, 480 eV, dipole correction) relaxed up to 6 Å on each side of the interface, and the same atoms of each slab alone, for up to three pairs of endings. The values are those of the pair with the highest work of separation less what its two cuts cost in the potential. Band edges are those of the unstrained bulk crystals in HSE06, plus any spin–orbit shift from r²SCAN in VASP, lined up by the atoms' potentials in each slab's middle, and followed to the interface along any field there.", "check_against_measurements": {"summary": "The valence offsets were compared with published measurements on 103 pairs, whatever face was measured, and the conduction offsets on 40, many of them derived from measured gaps. They were 0.91 and 0.93 eV off (root mean square). Half of the valence offsets were within 0.38 eV, but 19 missed by over 1 eV, and the worst by 3.9 eV. Sorted afterwards, those with a face that is said to be made neutral by a partly filled plane, or with a warning of a field, did no better than predicting no change, and those with a gap of over 6 eV were about 1.2 eV off. The work and the dipole are unchecked. About a fifth of the library was added after this comparison: most of its magnets, ordered alloys and semimetals, every crystal of over 24 atoms, and those with Pr, Nd or a noble gas.", "properties": {"valence offset": {"bar": "missed, with a mean error in a change of 0.92 eV, against a bar of 0.35 and 1.76 for predicting no change", "least_change_taken_as_resolved": "0.95 eV"}, "conduction offset": {"bar": "missed, with a mean error in a change of 0.70 eV, against a bar of 0.35 and 1.42 for predicting no change", "least_change_taken_as_resolved": "0.95 eV"}}}, "known_limit": "Where a line on other endings gives only their values, their warnings weren't printed. Such an ending may have a field, charge in its bands, next to no gap or rearranged atoms, as about half of those in a test of junctions did. Our DFT code often warns that a k-mesh, which is shifted off Γ, lacks the crystal's symmetry. For 107 bulk crystals with that warning, the HSE06 gaps were within 0.1 eV of VASP's. Its effect on the slabs is untested.", "warnings": ["InAs's bare levels, and so the dipole, are those of its partly filled plane, and may be far from a real surface's.", "Nothing tests whether the two crystals would react, or whether this interface could be grown. Other faces, endings or oxygen contents can give very different values."], "caution": "Some of these results are doubtful; see the notes after them.", "substrate": {"formula": "InAs", "space_group": "F-43m", "lattice_lengths_A": [6.088, 6.088, 6.088], "face": "(100)", "cells_in_the_ending": 2, "outer_planes_before_relaxing": "In, As₂ at 1.5 Å", "hse06_gap_eV": 0.29, "spin_orbit_coupling_included": true, "bare_ionisation_energy_eV": 4.78, "bare_electron_affinity_eV": 4.49}, "film": {"formula": "PtGeSe", "space_group": "Pca2_1", "lattice_lengths_A": [6.037, 6.093, 6.01], "face": "(010)", "cells_in_the_ending": 1, "outer_planes_before_relaxing": "Se₂, Pt₂ at 0.8 Å, Ge₂ at 1.5 Å, Ge₂ at 3.0 Å", "hse06_gap_eV": 0.9, "spin_orbit_coupling_included": true, "bare_ionisation_energy_eV": 5.87, "bare_electron_affinity_eV": 4.98}, "fit": "1 cell of PtGeSe(010) on 2 of InAs(100), with [100] along [001], in 37.1 Å² and 80 atoms; the film is strained by +1.3% and +0.8% in the plane and −0.5% along its normal", "values": {"valence_offset_eV": -0.03, "conduction_offset_eV": 0.58, "work_of_separation_J_per_m2": 0.91, "shortest_distance_across_A": 2.74, "interface_dipole_eV": 1.07, "alignment": "between types I and II, as the two valence edges are nearly level"}, "standard_errors": {}, "definitions": {"valence_offset_eV": "The film's valence edge less the substrate's.", "conduction_offset_eV": "The film's conduction edge less the substrate's.", "work_of_separation_J_per_m2": "The energy to part the interface into two relaxed slabs, with the film still strained.", "shortest_distance_across_A": "The shortest distance between an atom of the substrate and one of the film.", "interface_dipole_eV": "How far joining raises the film's levels against the substrate's, from where a common vacuum level puts them."}, "search": ["the learned potential PET-MAD, with D3's dispersion, relaxed 32 placings of 2 pairs of endings, and has a work of separation of 0.99 J/m² for this one", "InAs(100) is made neutral by a partly filled outer plane, and ends, before relaxing and in 2 cells of its face, in In, As₂ at 1.5 Å", "PtGeSe ends, before relaxing and in one cell of its face, in Se₂, Pt₂ at 0.8 Å, Ge₂ at 1.5 Å, Ge₂ at 3.0 Å"], "other_endings": ["in the same DFT with InAs ending in As, In₂ at 1.5 Å, which ranks 0.17 J/m² behind: valence offset +0.40 eV, conduction offset +1.01 eV, dipole +0.35 eV and work of separation 1.09 J/m²"], "bonding": "shortest distance across 2.74 Å (Se–In, the film's atom first); contacts within 1.17 times their covalent radii and 0.7 Å of both atoms' shortest: Se–In 5.4 per nm² at 2.74 Å, Pt–As 5.4 per nm² at 2.74–2.84 Å", "structure": {"cell_A": [[4.305, 4.305, 0.0], [-4.305, 4.305, 0.0], [0.0, 0.0, 60.48]], "symbols": "In As As In In As As In In As As In In As As In In As As In In As As In In As As In In As As In Se Se Pt Pt Ge Ge Ge Ge Pt Pt Se Se Se Se Pt Pt Ge Ge Ge Ge Pt Pt Se Se Se Se Pt Pt Ge Ge Ge Ge Pt Pt Se Se Se Se Pt Pt Ge Ge Ge Ge Pt Pt Se Se", "substrate_atoms": 32, "positions_from_the_learned_potential_A": [[-4.3, 4.3, 7.19], [1.82, 4.31, 7.31], [-1.81, 4.31, 7.31], [2.15, 2.16, 8.92], [-2.15, 2.15, 8.91], [-0.0, 2.15, 10.45], [0.0, 6.46, 10.45], [4.3, 4.3, 11.96], [-0.0, 4.3, 11.96], [2.15, 4.3, 13.48], [-2.15, 4.3, 13.48], [2.15, 2.15, 15.0], [-2.15, 2.15, 15.0], [-0.0, 2.15, 16.53], [0.0, 6.46, 16.53], [-4.3, 4.3, 18.05], [0.0, 4.3, 18.05], [2.15, 4.3, 19.57], [-2.15, 4.3, 19.57], [2.15, 2.15, 21.09], [2.15, 6.46, 21.09], [0.0, 2.15, 22.61], [0.0, 6.46, 22.61], [-4.3, 4.3, 24.14], [0.0, 4.3, 24.14], [2.13, 4.25, 25.67], [-2.13, 4.33, 25.65], [-2.1, 6.41, 27.29], [-2.08, 2.16, 27.12], [-0.07, 1.68, 28.78], [0.13, 6.85, 28.76], [0.17, 4.26, 28.68], [-0.35, 1.47, 53.29], [0.66, 6.79, 53.29], [-2.53, 4.66, 52.44], [1.78, 4.66, 52.44], [-0.38, 3.52, 51.93], [-1.39, 6.81, 51.92], [-3.59, 4.68, 50.27], [1.76, 5.72, 50.26], [-0.41, 2.48, 49.63], [-0.35, 6.84, 49.63], [-1.52, 4.68, 48.9], [1.76, 3.65, 48.9], [-0.37, 1.5, 47.22], [0.63, 6.81, 47.22], [-2.47, 4.68, 46.48], [1.76, 4.59, 46.48], [-0.37, 3.52, 45.79], [-1.39, 6.8, 45.79], [-3.54, 4.65, 44.25], [1.78, 5.67, 44.26], [-0.39, 2.44, 43.57], [-0.32, 6.83, 43.56], [-1.52, 4.66, 42.82], [1.78, 3.65, 42.83], [-0.37, 1.5, 41.16], [0.63, 6.81, 41.16], [-2.47, 4.68, 40.42], [1.76, 4.59, 40.42], [-0.37, 3.52, 39.73], [-1.39, 6.8, 39.73], [-3.54, 4.65, 38.19], [1.78, 5.67, 38.2], [-0.39, 2.44, 37.51], [-0.32, 6.83, 37.5], [-1.52, 4.66, 36.76], [1.78, 3.65, 36.77], [-0.38, 1.5, 35.1], [0.63, 6.82, 35.1], [-2.49, 4.68, 34.37], [1.76, 4.62, 34.37], [-0.37, 3.54, 33.7], [-1.4, 6.81, 33.69], [-3.59, 4.65, 32.13], [1.79, 5.72, 32.13], [-0.36, 2.46, 31.47], [-0.33, 6.82, 31.43], [-1.55, 4.63, 30.81], [1.82, 3.69, 30.82]], "relaxed_positions_A": [[-4.3, 4.3, 7.19], [1.82, 4.31, 7.31], [-1.81, 4.31, 7.31], [2.15, 2.16, 8.92], [-2.15, 2.15, 8.91], [-0.0, 2.15, 10.45], [0.0, 6.46, 10.45], [4.3, 4.3, 11.96], [0.0, 4.3, 11.96], [2.15, 4.3, 13.48], [-2.15, 4.3, 13.48], [2.15, 2.15, 15.0], [-2.15, 2.15, 15.0], [0.0, 2.15, 16.53], [0.0, 6.46, 16.53], [-4.3, 4.3, 18.05], [0.0, 4.3, 18.05], [2.15, 4.3, 19.57], [-2.15, 4.3, 19.57], [2.15, 2.15, 21.09], [2.15, 6.46, 21.09], [0.0, 2.15, 22.61], [0.0, 6.46, 22.61], [-4.3, 4.3, 24.14], [0.0, 4.3, 24.14], [2.13, 4.25, 25.67], [-2.13, 4.34, 25.64], [-2.1, 6.42, 27.31], [-2.08, 2.16, 27.11], [-0.08, 1.68, 28.77], [0.15, 6.86, 28.75], [0.18, 4.27, 28.7], [-0.36, 1.47, 53.31], [0.66, 6.8, 53.31], [-2.54, 4.66, 52.46], [1.78, 4.67, 52.45], [-0.39, 3.53, 51.94], [-1.39, 6.82, 51.94], [-3.6, 4.69, 50.28], [1.75, 5.73, 50.28], [-0.41, 2.49, 49.65], [-0.35, 6.85, 49.65], [-1.53, 4.69, 48.92], [1.75, 3.66, 48.92], [-0.38, 1.51, 47.24], [0.63, 6.82, 47.23], [-2.48, 4.68, 46.49], [1.75, 4.6, 46.5], [-0.38, 3.53, 45.8], [-1.4, 6.81, 45.81], [-3.55, 4.65, 44.27], [1.77, 5.68, 44.27], [-0.4, 2.45, 43.58], [-0.32, 6.84, 43.58], [-1.53, 4.67, 42.84], [1.77, 3.66, 42.84], [-0.38, 1.51, 41.18], [0.63, 6.82, 41.17], [-2.48, 4.68, 40.43], [1.75, 4.6, 40.44], [-0.38, 3.53, 39.74], [-1.4, 6.81, 39.75], [-3.55, 4.65, 38.21], [1.77, 5.68, 38.21], [-0.4, 2.45, 37.52], [-0.32, 6.84, 37.52], [-1.53, 4.67, 36.78], [1.77, 3.66, 36.78], [-0.38, 1.5, 35.11], [0.63, 6.82, 35.11], [-2.49, 4.68, 34.37], [1.75, 4.62, 34.37], [-0.38, 3.55, 33.7], [-1.41, 6.81, 33.7], [-3.6, 4.65, 32.14], [1.79, 5.72, 32.14], [-0.37, 2.47, 31.48], [-0.33, 6.81, 31.45], [-1.55, 4.63, 30.8], [1.83, 3.67, 30.81]], "largest_force_eV_per_A": 0.027}, "notes_on_the_results": {"warnings": ["r²SCAN all but closes InAs's gap, so its edges are less sure.", "The interface has rearranged, moving an atom of In in InAs by 1.5 Å. The work includes that, and another search could end elsewhere."]}, "run_times": ["structure search with the learned potential PET-MAD and D3 (80 atoms): 194 s on 16 vCPUs (AMD EPYC).", "r²SCAN+rVV10 potentials and edges of a bulk crystal in our DFT code, 2 runs (2 to 12 atoms): 4 to 9 s each on 16 vCPUs (AMD EPYC).", "HSE06 band edges of a bulk crystal in our DFT code, 2 runs (2 to 12 atoms): 6 to 22 s each on 16 vCPUs (AMD EPYC).", "r²SCAN+rVV10 relaxation of a slab in our DFT code, 5 runs (32 to 80 atoms): 38 to 423 s each on 16 vCPUs (AMD EPYC).", "r²SCAN+rVV10 single point of a slab in our DFT code, 5 runs (32 to 80 atoms): 22 to 144 s each on 16 vCPUs (AMD EPYC, Intel Xeon)."]}